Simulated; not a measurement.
{"formula": "KLa2OsO6", "space_group": "P2_1/c", "property": "effective masses", "method": {"name": "r²SCAN without spin–orbit coupling or phonons, as the bare bands' conductivity masses, averaged over each edge's carriers at 300 K", "program": "The DFT code and BoltzTraP2 26.3.1"}, "notes": ["A carrier's mass is the harmonic mean over directions.", "The distance to the next band is the least at one k-point, among the states within 0.1 eV of the edge.", "Spin–orbit coupling on its heavy atoms can change the masses markedly.", "The moments are held in their order, which a real crystal may have lost at 300 K. Another order, even of nearly the same energy, can halve or double a heavy mass.", "Values are capped at 50 mₑ. A heavier mass is only rough, and the interpolation's noise can make it far too light.", "The remaining notes are on the crystal's structure and ground state.", "With spin–orbit coupling a gap in r²SCAN is usually too narrow, so it needn't be nearer the real one than the gap without.", "The magnetic orders were compared without spin–orbit coupling, which is strong on Os, and can change which is lowest.", "r²SCAN can choose the wrong magnetic order, or give one to a crystal that really has none."], "caution": "Some of these results are doubtful; see the notes after them.", "values": {"electron_mass_mₑ": 5.0, "electron_masses_by_direction_mₑ": {"along c": 2.7, "along b": 4.3, "normal to the bc plane": "over 50"}, "electron_density_of_states_mass_mₑ": 5.4, "effective_density_of_conduction_states_at_300_K_per_cm3": 3.1e+20, "distance_to_the_next_conduction_band_of_its_spin_eV": 0.03, "hole_mass_mₑ": 13, "hole_masses_by_direction_mₑ": {"along b": 7.4, "along c": 11, "normal to the bc plane": "over 50"}, "hole_density_of_states_mass_mₑ": 11, "effective_density_of_valence_states_at_300_K_per_cm3": 8.6e+20, "distance_to_the_next_valence_band_of_its_spin_eV": 0.0}, "structure": {"cell": {"a": 5.711, "b": 6.254, "c": 10.01, "beta": 123.04}, "sites": [["K", "2a", 0, 0, 0], ["La", "4e", 0.2163, 0.0536, 0.7341], ["Os", "2d", 0.5, 0, 0.5], ["O", "4e", 0.1704, 0.153, 0.4632], ["O", "4e", 0.2562, 0.7458, 0.3981], ["O", "4e", 0.4259, 0.0951, 0.2919]], "relaxed_in": "r²SCAN", "starting_structure": "a guess, made by putting other elements into a known structure and scaling its cell"}, "ground_state": {"method": "r²SCAN", "program": "dft", "energy_above_hull_meV_per_atom": 39, "magnetic_order": "antiferromagnetic"}, "notes_on_the_results": {"notes": ["Electrons: 2.73 mₑ along c, 4.30 along b and 920 normal to the bc plane, with a harmonic mean of 5.00. Their density-of-states mass, with all bands and valleys, is 5.40 mₑ. At the edge's own wavevector, the next band of its spin lies 0.16 eV higher. Among the states within 0.1 eV of the edge, that vertical distance falls to about 0.03 eV.", "Holes: 7.42 mₑ along b, 10.8 along c and 110 normal to the bc plane, with a harmonic mean of 12.7. Their density-of-states mass, with all bands and valleys, is 10.6 mₑ. At the edge's own wavevector, the next band of its spin lies 0.05 eV lower. Among the states within 0.1 eV of the edge, that vertical distance falls to zero.", "The gap of these bands, 1.56 eV, is well under HSE06's, 2.80, so their edges may be other states than the real ones, or have other shapes.", "The magnetic cell is twice as large as the crystal's primitive cell. That folds the bands, so the next band can be the same one, brought from another wavevector.", "The remaining notes are on the crystal's structure and ground state.", "The crystal's relaxation moved far from the starting structure.", "The ground state's band edges weren't searched for again with spin–orbit coupling, so its gap with that may be too wide.", "Without a U, the gap in r²SCAN of a compound with moments on an open d shell can be several times too narrow."], "on_the_method": {"known_error": "We have no test on magnets or on bands as narrow as its electrons' and holes', whose masses depend strongly on the functional, and whose real carriers often hop as small polarons."}}, "run_times": {"this_property": ["r²SCAN single point with band energies, 5 runs (40 atoms, 72 k-points, spin-polarised): from 38 s (bands at 33 k-points) to 4.2 min (bands at 320 k-points) on 16 vCPUs, summing to 15 min.", "BoltzTraP2, band interpolation and Boltzmann transport (40 atoms, 24 bands, 279 irreducible k-points): 7 s on 4 vCPUs (AMD EPYC).", "Together these used 3.9 vCPU-hours."]}}